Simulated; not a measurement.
{"formula": "Y3AgSnS7", "space_group": "P6_3", "property": "elastic stiffness", "method": {"name": "r²SCAN, from the stresses under strains of about 1% with the atoms relaxed, at 0 K", "program": "dft", "known_error": "In our tests of r²SCAN on semiconductors and insulators without moments, the bulk modulus was typically 6% from the measured one (167 crystals), and the shear modulus 4%, mostly too high (57)."}, "notes": ["The constants are the independent ones, in Voigt's notation, with x along a and y in the plane of a and b.", "The first three moduli are a polycrystal's, as Hill's means of Reuss's and Voigt's bounds, and they give the sound speeds and the Debye temperature. The hydrostatic bulk modulus is a single crystal's, in the limit of zero pressure. The minimum conductivity is Cahill's estimate of what vibrations alone would carry in the same solid fully disordered, at high temperature, and isn't the crystal's.", "An elastically stable crystal can still have unstable vibrations.", "The values leave out spin–orbit coupling.", "The remaining notes are on the crystal's structure and ground state.", "r²SCAN puts Cu's and Ag's filled d levels too high, so such a compound's gap is typically 0.6 to 1.1 eV too narrow, and can close."], "structure": {"cell": {"a": 9.785, "c": 6.264}, "sites": [["Ag", "2a", 0, 0, 0], ["Y", "6c", 0.1535, 0.3628, 0.2445], ["Sn", "2b", "1/3", "2/3", 0.806], ["S", "2b", "1/3", "2/3", 0.4247], ["S", "6c", 0.0847, 0.5626, -0.0108], ["S", "6c", 0.1223, 0.2717, 0.661]], "relaxed_in": "r²SCAN", "starting_structure": "a guess, made by putting other elements into another crystal's structure, and relaxing or resizing it with learned potentials"}, "values": {"bulk_modulus_GPa": 58.3, "shear_modulus_GPa": 25.5, "young_modulus_GPa": 66.7, "poisson_ratio": 0.31, "elastically_stable": true, "elastic_constants_GPa": {"C11": 89.2, "C12": 30.4, "C13": 50.5, "C33": 86.5, "C44": 29.1}, "density_g_per_cm3": 4.59, "hydrostatic_bulk_modulus_GPa": 57.9, "bulk_modulus_bounds_GPa": [57.9, 58.6], "shear_modulus_bounds_GPa": [24.6, 26.4], "universal_anisotropy_index": 0.39, "bulk_over_shear_modulus": 2.29, "young_moduli_along_x_y_z_GPa": [59.7, 59.7, 43.9], "linear_compressibilities_along_x_y_z_per_TPa": [6.86, 6.86, 3.55], "longitudinal_sound_speed_km_per_s": 4.48, "transverse_sound_speed_km_per_s": 2.36, "mean_sound_speed_km_per_s": 2.64, "debye_temperature_K": 282, "minimum_lattice_thermal_conductivity_W_per_m_K": 0.66}, "ground_state": {"method": "r²SCAN", "program": "dft", "energy_above_hull_meV_per_atom": 41, "magnetic_order": "none"}, "run_times": {"this_property": ["r²SCAN relaxation in a fixed cell for the elastic constants, 5 runs (24 atoms, 45 k-points): from 14 s (3 steps) to 58 s (6 steps) on 16 vCPUs (AMD EPYC), summing to 3.0 min."]}}